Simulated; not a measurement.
{"formula": "FrRbO2", "space_group": "C2/c", "property": "effective masses", "method": {"name": "r²SCAN+rVV10 without spin–orbit coupling or phonons, as the bare bands' conductivity masses, averaged over each edge's carriers at 300 K", "program": "The DFT code and BoltzTraP2 26.3.1"}, "notes": ["A carrier's mass is the harmonic mean over directions.", "The distance to the next band is the least at one k-point, among the states within 0.1 eV of the edge.", "Spin–orbit coupling on its heavy atoms can change the masses markedly.", "The remaining notes are on the crystal's structure and ground state.", "Nearly all the compounds of Fr from which the hull is built are copies of like elements' compounds, so a missing competing phase is likelier than usual.", "The gap in r²SCAN+rVV10 is typically 20 to 30% too narrow, by our tests."], "caution": "Some of these results are doubtful; see the notes after them.", "values": {"electron_mass_mₑ": 0.95, "electron_masses_by_direction_mₑ": {"at 3° from a": 0.56, "at 3° from the normal to the ab plane": 0.92, "along b": 3.2}, "electron_density_of_states_mass_mₑ": 1.5, "effective_density_of_conduction_states_at_300_K_per_cm3": 4.5e+19, "conduction_bottom_at": "Γ", "distance_to_the_next_conduction_band_eV": 1.29, "hole_mass_mₑ": 4.2, "hole_masses_by_direction_mₑ": {"along b": 3.5, "at 2° from [10−1]": 3.8, "at 4° from [101]": 6.0}, "hole_density_of_states_mass_mₑ": 3.9, "effective_density_of_valence_states_at_300_K_per_cm3": 1.9e+20, "valence_top_at": "Γ", "distance_to_the_next_valence_band_eV": 0.09}, "structure": {"cell": {"a": 7.421, "b": 7.564, "c": 7.086, "beta": 97.88}, "sites": [["Fr", "4e", 0, 0.1034, 0.25], ["Rb", "4e", 0, 0.5875, 0.25], ["O", "8f", 0.2376, 0.1698, 0.9374]], "relaxed_in": "r²SCAN+rVV10", "starting_structure": "a guess, made by putting other elements into another crystal's structure, with its cell estimated from like compounds, by learned potentials and a fit to DFT's volumes"}, "ground_state": {"method": "r²SCAN+rVV10", "program": "dft", "energy_above_hull_meV_per_atom": 23, "magnetic_order": "none"}, "notes_on_the_results": {"on_the_method": {"known_error": "We have no test on bands as narrow as its holes', whose masses depend strongly on the functional, and whose real carriers often hop as small polarons, while in our tests the electrons' masses of 12 semiconductors were 8% off HSE06's."}}, "run_times": {"this_property": ["r²SCAN+rVV10 single point with band energies, 5 runs (8 atoms, 48 k-points): from 12 s (bands at 320 k-points) to 20 s (bands at 86 k-points) on 16 vCPUs, summing to 86 s.", "r²SCAN+rVV10 single point with band energies (8 atoms, 48 k-points, bands at 1 k-point): 26 s on 4 vCPUs (Intel Xeon).", "BoltzTraP2, band interpolation and Boltzmann transport (8 atoms, 5 bands, 601 irreducible k-points): 8 s on 4 vCPUs (AMD EPYC).", "Together these used 25 vCPU-minutes."]}}